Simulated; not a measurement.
{"property": "how strain changes a point defect's energies", "host": "wurtzite AlN", "formula": "AlN", "defect": "C on a site of N", "symbol": "C_N", "method": "Plane-wave PAW DFT, in a supercell of 300 sites with one k-point at Γ, Gaussian smearing of 0.01 eV and no symmetry, at 0 K and without vibrations, dispersion or spin–orbit coupling. Each charge starts from its own lowest site, structure and spin, which a search of many sites, rebonded shapes and random moves had found in r²SCAN and HSE06, without strain and with an older build. HSE06 relaxed the atoms to 0.005 eV/Å without strain, and to 0.01 at each strain of the series. DD-r²SCAN and r²SCAN each moved the atoms again, without strain. Each method has its own lattice and elastic constants, and its cutoff's middle is 510 eV in HSE06, 570 eV in DD-r²SCAN and 570 eV in r²SCAN. DD-r²SCAN is a dielectric-dependent global hybrid on r²SCAN, whose 23.6% of exact exchange is the inverse of r²SCAN's optical permittivity. G₀W₀ gives only the slope of the host's gap, on r²SCAN's orbitals and lattice and among 6×6×2 k-points, and warned that its gap or screening isn't converged. Each relaxed cell was searched for lower electronic states, with an open shell's net spin held. A strained one starts from the unstrained structure and magnetic order, so another form may come lower under strain. Dipoles come from the stress less the perfect supercell's, averaged over the defect's own symmetry. Charged formation energies have Kumagai and Oba's correction, with r²SCAN's static permittivity and its slope in the strain. Their dipoles take the band edge's own slope, in place of the program's estimated offset.", "known_error": "Against measurements, and as a share of their mean size, HSE06 missed the volumes of 12 dopants in Si, Ge, GaAs and diamond by 20% on average, the pressure shifts of 16 levels in Si, Ge, GaAs and InP by 19%, and the traceless dipoles of 6 defects in Si and diamond by 26%, with every clear sign right. Most of those levels' shifts are largely the band's own. No other host was checked, and so no oxide or nitride.", "definitions": "Strain and stress are positive in tension. The conventional cell's a lies along x and its b in the plane of x and y, and tensors are listed as xx, yy, zz, yz, xz and xy. The elastic dipole is minus the formation energy's slope in the strain, with the atoms' chemical potentials fixed. The relaxation volume is that energy's slope in the pressure, where 1 Å³ is 6.24 meV/GPa. It's the crystal's change of volume at a fixed number of sites. An atom's listed neighbours are only its nearest, and may leave out bonds that are over about a tenth longer. A charged defect's values depend on where its electrons go, and have the Fermi level tied to the valence band's top unless they name the conduction band. Where a strain splits either edge, dipoles and slopes take its mean, while the series takes the highest valence state and the lowest conduction one. Under biaxial strain the crystal is a film on the named plane with a free face, and under uniaxial stress a bar along the named direction with free sides, both by linear elasticity. Slopes are for the printed orientation under each equivalent plane or direction. The series takes at each sign the one that lowers the energy most, as if the defect could turn. Each charge is oriented and turned by itself, so the difference of two charges' printed slopes needn't be a level's. The values hold only for the printed form and its copies under the host's symmetry. Any form on an unlike site or along an unlike bond (basal instead of along c, or the reverse) wasn't strained, though it can lie close in energy and have slopes of the other sign.", "notes": ["By the search it can also take the charge +4 and +5, at which it wasn't strained.", "At a biaxial strain of -2% in HSE06, the charge +1 may have changed its form, as an atom moved 0.19 Å and its energy is 49 meV lower than the stresses account for."], "host_crystal": {"space_group": "P6_3mc", "gap_under_pressure_meV_per_GPa": {"G₀W₀": 47.5}}, "states": [{"charge": 1, "net_spin_μB": 2}, {"charge": 0, "net_spin_μB": 1}, {"charge": -1, "net_spin_μB": 0}], "levels": [{"transition": "(+1/0)"}, {"transition": "(0/-1)"}], "agreement_of_the_methods": "Each of the defect's volumes and slopes has 3 methods. Of the 16 that aren't close to zero, they agree on every sign, and their range is a median 4% of the largest size. They agree on the order of the charges' volumes.", "run_times": ["HSE06 relaxation and search for lower states of the perfect supercell, in the DFT code (300 atoms): 30 s on one H100.", "HSE06 relaxation and search for lower states, in the DFT code, 4 runs (300 atoms): 27 to 71 s each on one H200.", "HSE06 relaxations and searches for lower states under strain of the perfect supercell, in the DFT code, 4 runs (300 atoms): 50 to 97 s each on one H200.", "HSE06 relaxations and searches for lower states under strain, in the DFT code, 3 runs (300 atoms): 173 to 304 s each on one H200.", "DD-r²SCAN relaxation and search for lower states of the perfect supercell, in the DFT code (300 atoms): 43 s on one H200.", "DD-r²SCAN relaxation and search for lower states, in the DFT code, 3 runs (300 atoms): 40 to 63 s each on one H200.", "r²SCAN relaxation and search for lower states of the perfect supercell, in the DFT code (300 atoms): 66 s on 16 vCPUs (AMD EPYC).", "r²SCAN relaxation and search for lower states, in the DFT code, 3 runs (300 atoms): 92 to 219 s each on 16 vCPUs (AMD EPYC)."]}